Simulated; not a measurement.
{"formula": "Ca2Sc2Ge2O", "space_group": "I4/mmm", "property": "orbital make-up of the electronic states", "method": {"name": "r²SCAN, with Löwdin's projections of the states", "program": "our DFT code", "known_error": "In our tests on 61 crystals, our DFT code and VASP agreed within 0.05 eV on a centre and 1 point on a share nine times in ten, but another choice of orbitals often changes a share by 10 to 60% of itself, and typically moves a centre by 0.1 eV, or by 0.3 for an early metal's d and 0.7 for a metal's p."}, "notes": ["Our DFT code projects the states on free atoms' orbitals, made orthogonal by Löwdin's method, and our own script averages over energy, so counts and shares are approximate.", "A shell's centre is the mean energy of the middle 80% of its filled states, over all its element's atoms, and its marks are the means around their 10% and 90% points. Its count includes its share of the bonds, so a formally empty shell has one too.", "What a shell has below the lowest energy that is counted, as in the 2s bands of N, O and F, is left out, so its count can be short.", "Energies are from the Fermi level, and states are counted down to −12 eV, or −17 for Ge 4s. A shell may have gaps between its marks, so its centre is a mean and needn't be a level. Weight in a distant band can pull a mark far out, and the centre too.", "Densities of states are of both spins, and are converged to about 5%, except beside narrow peaks and in dips. Those at the Fermi level are averaged over about 0.1 eV, so beside a steep edge they take in its tail.", "The rest of the states lies in shells that aren't named, such as most elements' outer s, or in no orbital, as between the atoms. Most metals' empty p shells aren't projected on, so their neighbours' counts and shares take in part of that weight.", "The empty d shell of Ca is projected on for the shares, and not for the counts.", "The d shells of Ca and Sc are wide enough to take in part of the neighbours' states, so their weight in the filled states and at the Fermi level can be too high."], "caution": "The crystal's structure or ground state is in some doubt; see the notes after the results.", "structure": {"cell": {"a": 4.316, "c": 15.479}, "sites": [["Ca", "4e", 0, 0, 0.172], ["Sc", "4c", 0, 0.5, 0], ["Ge", "4e", 0, 0, 0.375], ["O", "2a", 0, 0, 0]], "relaxed_in": "r²SCAN", "starting_structure": "a guess, made by putting other elements into another crystal's structure, and relaxing or resizing it with learned potentials"}, "values": {"filled_shells": {"Sc 3d": {"electrons_per_atom": 1.7, "centre_eV": -2.98, "lower_mark_eV": -7.2, "upper_mark_eV": -0.9}, "Ge 4s": {"electrons_per_atom": 1.6, "centre_eV": -8.27, "lower_mark_eV": -8.8, "upper_mark_eV": -6.2}, "Ge 4p": {"electrons_per_atom": 3.9, "centre_eV": -1.87, "lower_mark_eV": -3.1, "upper_mark_eV": -0.8}, "O 2p": {"electrons_per_atom": 5.0, "centre_eV": -6.13, "lower_mark_eV": -6.9, "upper_mark_eV": -5.4}}, "states_at_the_fermi_level_per_eV_per_atom": 0.097, "mean_states_per_eV_per_atom_in_ranges_from_the_fermi_level": {"−1.5 to 0 eV": 0.38, "−0.3 to 0 eV": 0.059, "0 to 0.3 eV": 0.15, "0 to 1.5 eV": 0.6}, "shares_at_the_fermi_level_percent": {"Ge 4p": 44, "Sc 3d": 40, "Ca 3d": 7, "O 2p": 3, "Ge 4s": 1, "the rest": 5}, "states_at_the_fermi_level_per_eV_per_atom_of_its_element": {"Ca 3d": 0.024, "Sc 3d": 0.13, "Ge 4s": 0.005, "Ge 4p": 0.15, "O 2p": 0.018}}, "ground_state": {"method": "r²SCAN", "program": "our DFT code", "energy_above_hull_meV_per_atom": 0, "magnetic_order": "none"}, "notes_on_the_results": {"notes": ["Within 1.5 eV of the Fermi level the density of states, per eV and atom and averaged over about 0.1 eV, is highest (0.97) at +1.10 eV. Within 1.5 eV of the Fermi level it is lowest (0.055) at −0.15 eV.", "The remaining notes are on the crystal's structure and ground state.", "The ground state's bands, in r²SCAN, touch or overlap only slightly, and that functional can close a real gap."]}, "run_times": {"this_property": ["Our DFT code, r²SCAN single point with density of states, 2 runs (7 atoms, 9×9×9 k-mesh, 16×16×16 k-mesh for the density of states): 11 to 13 s each on 16 vCPUs (AMD EPYC).", "Of these, the runs added for the analysis of the shells (methods run: r²SCAN) used 3.5 vCPU-minutes.", "Of these, the runs added for the analysis of the Fermi level (methods run: r²SCAN) used 2.9 vCPU-minutes.", "A calculation may also rest on runs that weren't added for it."]}}